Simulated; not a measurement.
{"formula": "KIn(CO3)2", "space_group": "R-3", "property": "phonon spectrum", "method": {"name": "harmonic phonons by finite displacements in r²SCAN", "program": "The DFT code for the forces and phonopy 4.13 for the interpolation, with our own scripts for the force constants and sums", "known_error": "In our tests of r²SCAN on insulators without moments, the highest optical frequency at Γ, without any longitudinal shift, was typically 1.3% from the measured one (91 crystals) and the entropy at 298 K 1.2% (62), with nine in ten within about 6 and 4%, but one soft polar mode was 30% too low."}, "notes": ["The force constants are from frozen waves at 8 distinct wavevectors, on a superlattice that is at least 16 Å across.", "The LO–TO splitting is from Born charges and ε∞ found by perturbation theory with r²SCAN.", "The optical frequencies at Γ are without the shift of the longitudinal modes.", "The sums over the modes are given whether or not the crystal survives to each temperature, and leave out anharmonicity and thermal expansion.", "An instability between the calculated wavevectors could be missed, as could a weak one to a uniform strain.", "The Debye temperature is that of a Debye spectrum with the same mean frequency, and can lie far from the usual one, which rests on the sound waves.", "The dispersion's lines are in the reciprocal axes of the conventional cell, and run from Γ up to the wave that doubles the primitive cell. A point with * is interpolated, which is least sure for the lowest branches, and can make a real mode imaginary. At ζ = 0 the longitudinal modes have their shift for that direction.", "Wavevectors q are in the reciprocal axes of the conventional cell.", "The remaining notes are on the crystal's structure and ground state.", "The gap in r²SCAN is typically 20 to 30% too narrow, by our tests."], "values": {"has_imaginary_modes": false, "highest_frequency_cm-1": 1562, "optical_frequencies_at_gamma_cm-1": [106, 106, 119, 150, 150, 167, 167, 181, 195, 293, 293, 314, 314, 329, 343, 708, 708, 714, 714, 852, 857, 1109, 1112, 1407, 1407, 1414, 1414], "highest_longitudinal_frequency_at_gamma_cm-1": 1562, "frequencies_at_zone_boundary_cm-1": {"q = (0, 0, 3/2)": [45, 45, 74, 98, 98, 155, 155, 161, 161, 167, 171, 182, 290, 290, 317, 317, 352, 363, 708, 708, 714, 714, 859, 861, 1110, 1112, 1400, 1400, 1421, 1421], "q = (0, 1/2, 1)": [58, 65, 102, 117, 117, 146, 157, 164, 172, 182, 197, 216, 274, 291, 327, 340, 347, 350, 701, 706, 708, 712, 854, 856, 1105, 1109, 1403, 1438, 1453, 1544], "q = (1/2, 0, 1/2)": [61, 94, 97, 122, 130, 145, 147, 155, 174, 183, 184, 213, 278, 289, 321, 337, 349, 350, 701, 706, 710, 710, 855, 855, 1106, 1109, 1405, 1446, 1459, 1542]}, "dispersion_cm-1": {"(ζ, 0, 0)": {"ζ = 0": [0, 0, 0, 106, 115, 119, 150, 150, 167, 181, 195, 198, 293, 293, 314, 329, 343, 365, 708, 708, 714, 715, 852, 857, 1109, 1112, 1407, 1407, 1414, 1562], "ζ = 3/4": [52, 56, 87, 110, 112, 139, 150, 162, 165, 182, 192, 203, 283, 291, 328, 332, 342, 354, 705, 708, 710, 713, 855, 857, 1108, 1110, 1402, 1431, 1438, 1508], "ζ = 3/2": [58, 65, 102, 117, 117, 146, 157, 164, 172, 182, 197, 216, 274, 291, 327, 340, 347, 350, 701, 706, 708, 712, 854, 856, 1105, 1109, 1403, 1438, 1453, 1544]}, "(ζ, ζ, 0)": {"ζ = 0": [0, 0, 0, 106, 115, 119, 150, 150, 167, 181, 195, 198, 293, 293, 314, 329, 343, 365, 708, 708, 714, 715, 852, 857, 1109, 1112, 1407, 1407, 1414, 1562], "ζ = 1/3*": [70, 105, 108, 118, 120, 138, 155, 158, 179, 192, 193, 209, 287, 290, 309, 343, 345, 348, 702, 704, 706, 710, 855, 855, 1106, 1107, 1430, 1436, 1450, 1545], "ζ = 1/2": [58, 65, 102, 117, 117, 146, 157, 164, 172, 182, 197, 216, 274, 291, 327, 340, 347, 350, 701, 706, 708, 712, 854, 856, 1105, 1109, 1403, 1438, 1453, 1544]}, "(0, 0, ζ)": {"ζ = 0": [0, 0, 0, 106, 106, 150, 150, 160, 167, 167, 181, 198, 293, 293, 314, 314, 343, 368, 708, 708, 714, 714, 857, 863, 1110, 1112, 1407, 1407, 1414, 1414], "ζ = 3/4*": [29, 29, 49, 103, 103, 153, 153, 162, 164, 164, 180, 188, 291, 291, 316, 316, 347, 366, 708, 708, 714, 714, 858, 862, 1110, 1113, 1403, 1403, 1418, 1418], "ζ = 3/2": [45, 45, 74, 98, 98, 155, 155, 161, 161, 167, 171, 182, 290, 290, 317, 317, 352, 363, 708, 708, 714, 714, 859, 861, 1110, 1112, 1400, 1400, 1421, 1421]}}, "density_of_states": {"bin_width_cm-1": 100, "percent_of_modes": [8, 29, 9, 13, 0, 0, 0, 13, 7, 0, 0, 7, 0, 0, 10, 3]}, "mean_frequency_cm-1": 539, "mean_frequency_by_element_cm-1": {"K": 134, "In": 164, "C": 1007, "O": 512}, "debye_temperature_of_the_mean_frequency_K": 1033, "widest_gap_cm-1": 333, "branch_groups": [{"branches": 12, "range_cm-1": [0, 216], "kinetic_energy_percent": {"O": 50, "K": 24, "In": 20}}, {"branches": 2, "range_cm-1": [274, 299], "kinetic_energy_percent": {"O": 88}}, {"branches": 4, "range_cm-1": [309, 368], "kinetic_energy_percent": {"O": 75, "In": 15}}, {"branches": 4, "range_cm-1": [701, 715], "kinetic_energy_percent": {"O": 92}}, {"branches": 2, "range_cm-1": [852, 863], "kinetic_energy_percent": {"C": 77, "O": 23}}, {"branches": 2, "range_cm-1": [1105, 1113], "kinetic_energy_percent": {"O": 100}}, {"branches": 4, "range_cm-1": [1398, 1562], "kinetic_energy_percent": {"C": 73, "O": 27}}], "zero_point_energy_meV_per_atom": 100.2, "vibrational_free_energy_meV_per_atom": {"50 K": 100, "100 K": 98, "200 K": 88, "298 K": 72, "600 K": -9, "1000 K": -166}, "vibrational_entropy_J_per_K_mol_atoms": {"50 K": 1.7, "100 K": 5.7, "200 K": 13.2, "298 K": 19.0, "600 K": 31.8, "1000 K": 43.0}, "isochoric_heat_capacity_J_per_K_mol_atoms": {"50 K": 3.6, "100 K": 8.3, "200 K": 13.1, "298 K": 15.9, "600 K": 20.7, "1000 K": 23.1}, "isochoric_specific_heat_at_298_K_J_per_g_K": 0.58, "mean_on_site_force_constant_N_per_m": {"K": 47, "In": 270, "C": 886, "O": 397}, "rms_displacement_along_one_axis_at_298_K_Å": {"K": 0.125, "In": 0.092, "C": 0.097, "O": 0.12}, "rms_displacement_along_one_axis_at_0_K_Å": {"K": 0.06, "In": 0.037, "C": 0.053, "O": 0.064}, "rms_displacement_by_axis_at_298_K_Å": {"K": {"c": 0.113, "perpendicular to c": 0.131}, "In": {"c": 0.111, "perpendicular to c": 0.082}, "C": {"c": 0.111, "perpendicular to c": 0.089}, "O": {"c": 0.143, "perpendicular to c": 0.106}}}, "structure": {"cell": {"a": 4.963, "c": 18.552}, "sites": [["K", "3a", 0, 0, 0], ["In", "3b", 0, 0, 0.5], ["C", "6c", 0, 0, 0.2317], ["O", "18f", 0.0328, 0.2737, 0.2334]], "relaxed_in": "r²SCAN", "starting_structure": "a guess, made by putting other elements into another crystal's structure, and relaxing or resizing it with learned potentials"}, "ground_state": {"method": "r²SCAN", "program": "dft", "energy_above_hull_meV_per_atom": 0, "magnetic_order": "none"}, "notes_on_the_results": {"notes": ["The zone's boundary is listed only where a wave doubles the cell. The softest mode there has 50% of its kinetic energy on In and 40% on O, and moves the atoms mostly perpendicular to c."]}, "run_times": {"this_property": ["r²SCAN single point, 13 runs (10 atoms, 128 k-points): 6 to 44 s each on 4 vCPUs (Intel Xeon), summing to 4.0 min.", "r²SCAN single point, 98 runs: from 6 s (20 atoms, 64 k-points) to 44 s (40 atoms, 32 k-points) on 16 vCPUs, summing to 30 min.", "r²SCAN DFPT permittivity and Born charges with their ground state (10 atoms, 81 k-points, further k-points of its own for the field's response): 9 s on 16 vCPUs (Intel Xeon).", "phonopy, phonon spectrum and thermal properties from given force constants (10 atoms): 4 s on 4 vCPUs (Intel Xeon).", "phonopy, phonon density of states from given force constants (10 atoms): 3 s on 4 vCPUs (Intel Xeon).", "phonopy, phonon dispersion from given force constants (10 atoms): 1 s on 4 vCPUs (Intel Xeon).", "Together these used 8.4 vCPU-hours."]}}